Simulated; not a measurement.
{"formula": "NbZnGa", "space_group": "Amm2", "property": "Bader charges", "method": {"name": "r²SCAN, with Bader's analysis of the density", "program": "our DFT code", "known_error": "In our tests on over 100 crystals, our DFT code's and VASP's mean charges of an element differed by 0.01 e in the median, and by about 0.3 e at most, in perchlorates, where our DFT code's match a calculation with all the electrons."}, "notes": ["A Bader charge is not an oxidation state: in a salt it's usually smaller, and in an alloy it also counts how the atoms share the space.", "Our own script averages the atoms' charges, and gives any maximum of the density on a bond between two like atoms of a non-metal or metalloid to those atoms.", "Electrons between the atoms, as in an electride, count as an atom's unless the density has a maximum there."], "structure": {"cell": {"a": 8.325, "b": 5.025, "c": 8.61}, "sites": [["Nb", "4c", 0.1888, 0, 0], ["Nb", "4c", 0.3164, 0, 0.3297], ["Zn", "2a", 0, 0, 0.493], ["Zn", "2b", 0.5, 0, 0.8315], ["Zn", "4d", 0, 0.2392, 0.2526], ["Ga", "4c", 0.2418, 0, 0.668], ["Ga", "4e", 0.5, 0.2426, 0.075]], "relaxed_in": "r²SCAN", "starting_structure": "a guess, made by putting other elements into another crystal's structure, and relaxing or resizing it with learned potentials"}, "values": {"mean_charges_e": {"Nb": 0.66, "Zn": -0.29, "Ga": -0.37}, "mean_basin_volumes_Å3": {"Nb": 16.6, "Zn": 13.5, "Ga": 14.9}}, "ground_state": {"method": "r²SCAN", "program": "our DFT code", "energy_above_hull_meV_per_atom": 15, "magnetic_order": "none"}, "run_times": {"this_property": ["Our DFT code, r²SCAN single point with Bader charges (12 atoms, 500 k-points): 78 s on 4 vCPUs (Intel Xeon)."]}}